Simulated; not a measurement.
{"reaction": "IrF6 + HN(CH3)2 → Ir(N(CH3)2)F5 + HF", "what": "Protolysis in the gas: the N(CH3)2 of HN(CH3)2 takes the place of F on Ir, and that leaves with its H.", "about": "One reaction of two uncharged molecules in the gas. The first is a precursor for atomic layer or chemical vapour deposition, a fragment of one or the product of its earlier exchanges, and the other a co-reactant, etchant, by-product or radical that it may meet. Such reactions run where doses overlap, and are only analogues of those on a surface. The reaction was listed by rule, so the same pair may react faster in another way, and its molecules may never have been made. Each is taken as a monomer, though some, such as BH3 and many of Al's, dimerise. Formulas show which atoms are joined, and no multiple bonds.", "method": {"program": "PySCF 2.15.1, in Gaussian basis sets with density fitting. Elements beyond Kr have scalar-relativistic core potentials, and lighter ones no relativity.", "search": "The learned potential OrbMol-v2 searched each molecule's shapes, conformers and spins. It sought the path from random guesses with the bonds half made, and by drawing the free molecules together, and followed each saddle down on both sides. Isomers of one complex are taken to interconvert freely.", "structures": "The lowest few forms of each molecule and the lowest path's saddles were relaxed in ωB97X-D3(BJ), in def2-TZVP with def2-SVP on C and H. So were that path's intermediates, and the reactants' complex and the deepest one where the potential binds them by over 34 kJ/mol, in one whole spin. That functional also gave the harmonic vibrations (by finite differences), the dipoles, the Mayer bond orders and the Hirshfeld charges, whose free atoms are spherical, spin-restricted Hartree–Fock ones.", "energies": "Single points on those structures in def2-TZVPD, with no counterpoise correction. ωB97M-V is the main method, and each molecule has the spin that is lowest in it. Open shells are unrestricted, and so is a singlet saddle, pair's complex or molecule with a partly filled d shell, where ωB97X-D3(BJ) finds that lower. Those states were tested for stability only in that functional, from which the others start. The d⁰ molecules of Cr, Ru and Os were tested too, unless a doubt says otherwise, but are taken as open shells only where all four functionals prefer that by 8 kJ/mol or more, since exact exchange favours it. Other singlet molecules are restricted and untested. r²SCAN has no exact exchange, and usually puts barriers too low. Spin–orbit coupling is left out, but for the levels of free O, OH and halogen atoms, which are from separate first-order PBE0 runs in our DFT code.", "thermal_terms": "Ideal gases at 1 bar, of rigid rotors with unscaled harmonic vibrations, each in one conformer. The entropy of modes under about 100 cm⁻¹ is damped by Grimme's formula. All the methods share these terms.", "rates": "Transition-state theory from the free reactants over each saddle, with Eckart's tunnelling. That is in series with their meeting, as hard spheres 5 Å across, and with the products' parting, by detailed balance with such a meeting (or for a single product, with its falling apart at kT/h). They're forward rates, in the limit of high pressure, with any complex in a steady state. An error of 10 kJ/mol changes one eightfold at 300 °C. The shared entropies' error can be tenfold too, and isn't in the spread."}, "known_errors": ["Against measurements on small molecules, ωB97M-V missed three of our five marks. Its reaction enthalpies are off by 7 kJ/mol on average (8%) in 27 cases with no transition metal, which passed, and by 20 (24%) in 14 with one, which missed. Its 16 rates of abstraction are off threefold on average, which passed. Its 12 other rates are off twentyfold, and their changes between like cases by 106%, which missed. The worst are its only two of transition metals: Ti(NMe2)4 with NH3 is ten million times too slow, for no known reason, and Fe(CO)4 with H2, which changes spin, 20,000 times too fast. Its 20 activation energies are off by 7 kJ/mol (42%), which missed. In that order CCSD(T), which lacks that Ti case, is off by 6%, 16%, elevenfold, eightfold and 21%. Four more cases have no calculated rate. Nearly all the rates are of silanes and germanes, and none is of Mo, W, Ru, Rh or Ir, nor of an exchange between centres, a silylation, an addition to an oxo or a transfer of O.", "In 47 random cases with a rate, most of them small, a separate search from other random starts gave one over ten times higher in 1 (2%), by 300,000 times, and over ten times lower in 2.", "DFT refines only the potential's lowest saddle for a stage, unless that fails. "], "molecules": {"IrF6": {"spin": "quartet", "reacting_bonds": ["Ir–F 1.83 Å, order 0.96"], "charges_e": ["Ir +0.87"], "dipole_D": 0.0, "symmetry_number": 24}, "HN(CH3)2": {"spin": "singlet", "reacting_bonds": ["H–N 1.01 Å, order 0.98"], "dipole_D": 1.07, "symmetry_number": 1}, "Ir(N(CH3)2)F5": {"spin": "doublet", "other_spins_over_it_kJ_mol": {"quartet": {"ωB97M-V": 25.1, "PW6B95-D3(BJ)": 25.6, "PBE0-D3(BJ)": 22.5, "r²SCAN-D4": 19.5}}, "reacting_bonds": ["Ir–N 1.94 Å, order 0.92"], "charges_e": ["Ir +0.67"], "dipole_D": 9.05, "symmetry_number": 2}, "HF": {"spin": "singlet", "reacting_bonds": ["H–F 0.93 Å, order 0.97"], "dipole_D": 1.9, "symmetry_number": 1}}, "reaction_enthalpy_at_298_K_kJ_mol": {"ωB97M-V": -191.8, "PW6B95-D3(BJ)": -185.8, "PBE0-D3(BJ)": -175.1, "r²SCAN-D4": -145.6, "range": "46.2 kJ/mol, 26% of their mean size", "signs": "agree"}, "of_which_zero_point_kJ_mol": -13.4, "reaction_entropy_at_298_K_J_mol_K": -8.3, "ωB97M-V_reaction_free_energy_at_1_bar_kJ_mol": {"100 °C": -188.3, "200 °C": -187.4, "300 °C": -186.7, "400 °C": -186.1}, "paths": [{"whole_spin": "doublet", "tries": 128, "path": "The lowest found. A lower one may exist.", "stages": [{"saddle_between": "the reactants' complex and the products' complex, by descents in DFT", "imaginary_mode_cm-1": "250i", "enthalpy_over_the_free_reactants_at_298_K_kJ_mol": {"ωB97M-V": -4.6, "PW6B95-D3(BJ)": 8.1, "PBE0-D3(BJ)": 21.1, "r²SCAN-D4": 42.9, "range": "47.5 kJ/mol, 248% of their mean size", "signs": "differ"}, "of_which_zero_point_kJ_mol": -9.3, "entropy_at_298_K_J_mol_K": -132.2, "parting": ["Ir–F 2.49 Å, order 0.21", "H–N 1.56 Å, order 0.13"], "forming": ["Ir–N 2.59 Å, order 0.24", "H–F 0.97 Å, order 0.83"], "charge_on_the_first_reactants_atoms_e": -0.43, "spin_on_them": 1.88, "structure_Å": "Ir 0.00 0.00 0.00; F 0.29 1.85 -0.10; F 1.66 -0.03 0.79; F -0.05 -1.82 0.21; F -2.25 -0.93 -0.52; F -0.86 0.23 1.65; F 0.81 -0.18 -1.70; C -2.34 2.36 -0.77; H -2.51 2.07 0.28; H -1.73 3.27 -0.82; H -3.31 2.56 -1.26; N -1.70 1.28 -1.48; H -2.27 -0.12 -1.07; C -1.16 1.61 -2.77; H -1.84 2.29 -3.31; H -0.95 0.70 -3.34; H -0.20 2.14 -2.61"}]}, {"whole_spin": "quartet", "tries": 176, "path": "The lowest found. A lower one may exist.", "stages": [{"saddle_between": "the reactants' complex and the products' complex, by descents on the potential, whose saddle is like this one", "imaginary_mode_cm-1": "234i", "enthalpy_over_the_free_reactants_at_298_K_kJ_mol": {"ωB97M-V": 2.2, "PW6B95-D3(BJ)": 15.7, "PBE0-D3(BJ)": 27.0, "r²SCAN-D4": 53.8, "range": "51.6 kJ/mol, 209% of their mean size", "signs": "agree"}, "of_which_zero_point_kJ_mol": -9.6, "entropy_at_298_K_J_mol_K": -117.4, "parting": ["Ir–F 2.68 Å, order 0.17", "H–N 1.58 Å, order 0.12"], "forming": ["Ir–N 2.73 Å, order 0.18", "H–F 0.97 Å, order 0.85"], "charge_on_the_first_reactants_atoms_e": -0.38, "spin_on_them": 2.06, "structure_Å": "Ir 0.00 0.00 0.00; F 1.36 -0.93 0.89; F 1.19 1.32 -0.46; F 1.24 -1.80 -1.56; F -0.45 0.73 1.61; F -1.14 -1.43 0.13; F -1.40 1.03 -0.77; C 0.25 1.12 -3.33; H -0.33 1.96 -2.88; H 1.31 1.29 -3.13; H 0.05 1.12 -4.42; N -0.20 -0.10 -2.72; H 0.78 -1.22 -2.19; C -1.49 -0.57 -3.16; H -1.41 -0.91 -4.20; H -2.23 0.25 -3.12; H -1.82 -1.40 -2.53"}], "lowest_complexes_found": [{"what": "the products' complex", "enthalpy_over_the_free_reactants_at_298_K_kJ_mol": {"ωB97M-V": -203.4, "PW6B95-D3(BJ)": -191.8, "PBE0-D3(BJ)": -184.5, "r²SCAN-D4": -157.8, "range": "45.6 kJ/mol, 25% of their mean size", "signs": "agree"}, "entropy_at_298_K_J_mol_K": -115.4, "parting": ["Ir–F 3.61 Å, order 0.03", "H–N 2.76 Å, order 0.00"], "forming": ["Ir–N 2.01 Å, order 0.73", "H–F 0.95 Å, order 0.89"], "charge_on_the_first_reactants_atoms_e": -0.51, "spin_on_them": 2.09}, {"what": "the reactants' complex", "enthalpy_over_the_free_reactants_at_298_K_kJ_mol": {"ωB97M-V": -163.4, "PW6B95-D3(BJ)": -148.3, "PBE0-D3(BJ)": -137.5, "r²SCAN-D4": -107.8, "range": "55.6 kJ/mol, 40% of their mean size", "signs": "agree"}, "entropy_at_298_K_J_mol_K": -115.3, "parting": ["Ir–F 1.96 Å, order 0.59", "H–N 1.06 Å, order 0.84"], "forming": ["Ir–N 3.53 Å, order 0.00", "H–F 1.54 Å, order 0.17"], "charge_on_the_first_reactants_atoms_e": -0.68, "spin_on_them": 2.01}]}], "rates": {"whole_spin": "quartet", "°C": [100, 200, 300, 400], "log10_rate_constant_cm3_per_molecule_and_s": {"ωB97M-V": [-13.0, -12.8, -12.7, -12.5], "PW6B95-D3(BJ)": [-14.8, -14.3, -13.9, -13.6], "PBE0-D3(BJ)": [-16.4, -15.5, -14.9, -14.5], "r²SCAN-D4": [-20.2, -18.5, -17.4, -16.5], "range": [7.2, 5.7, 4.7, 4.0]}, "ωB97M-V_log10_chance_per_collision": [-3.5, -3.4, -3.3, -3.2], "ωB97M-V_limited_at_300_°C_by": "a saddle", "ωB97M-V_tunnelling_factor_at_the_highest_saddle": [1.0, 1.0, 1.0, 1.0]}, "doubts": ["An open 5d shell has strong spin–orbit coupling, which is left out, and can move these energies by tens of kJ/mol.", "Some of these results are doubtful; see the notes after them."], "notes_on_the_results": {"doubts": ["Ir(N(CH3)2)F5 mixes spins (⟨S²⟩ is 1.37 in ωB97M-V, for 0.75), so one determinant describes it poorly, and nothing was projected out.", "The doublet saddle mixes spins (⟨S²⟩ is 1.69 in ωB97M-V, for 0.75), so one determinant describes it poorly, and nothing was projected out.", "The rate is the quartet path's, which the products in their lowest spins can reach only by a change of spin. That crossing wasn't calculated, and can make it far slower, unless they can first form in that spin at little cost."]}, "run_times": ["search over shapes, conformers and spins, with the learned potential OrbMol-v2, 4 runs (2 to 15 atoms): 12 to 78 s each on 4 vCPUs (AMD EPYC, Intel Xeon).", "ωB97X-D3(BJ) relaxations and vibrations, and single points in four functionals, in PySCF (7 atoms): 3,245 s on 16 vCPUs (AMD EPYC).", "ωB97X-D3(BJ) relaxations and vibrations, and single points in four functionals, in PySCF, 2 runs (2 to 10 atoms): 10 to 95 s each on 4 vCPUs (AMD EPYC).", "ωB97X-D3(BJ) relaxations and vibrations, and single points in four functionals, in PySCF (15 atoms): 11,351 s on 8 vCPUs (AMD EPYC).", "search for a reaction's path, with the learned potential OrbMol-v2, 4 runs (17 atoms): 395 to 728 s each on 16 vCPUs (AMD EPYC).", "ωB97X-D3(BJ) saddle search and vibrations, and single points in four functionals, in PySCF, 2 runs (17 atoms): 2,378 to 8,988 s each on 16 vCPUs (AMD EPYC, Intel Xeon).", "ωB97X-D3(BJ) relaxation of a complex, its vibrations, and single points in four functionals, in PySCF, 2 runs (17 atoms): 3,276 to 3,862 s each on 16 vCPUs (AMD EPYC)."]}